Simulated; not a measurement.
{"formula": "Eu7H12Cl2", "space_group": "P-6", "property": "effective masses", "method": {"name": "r²SCAN without spin–orbit coupling or phonons, as the bare bands' conductivity masses, averaged over each edge's carriers at 300 K", "program": "The DFT code and BoltzTraP2 26.3.1", "known_error": "We have no test on magnets or on bands as narrow as its holes', whose masses depend strongly on the functional, and whose real carriers often hop as small polarons."}, "notes": ["A carrier's mass is the harmonic mean over directions.", "The distance to the next band is the least at one k-point, among the states within 0.1 eV of the edge.", "A density-of-states mass is that of one band with both spins which would hold as many carriers.", "Spin–orbit coupling on its heavy atoms can change the masses markedly.", "The moments are held in their order, which a real crystal may have lost at 300 K. Another order, even of nearly the same energy, can halve or double a heavy mass.", "Values are capped at 50 mₑ. A heavier mass is only rough, and the interpolation's noise can make it far too light.", "r²SCAN puts europium's filled 4f states too high, so the holes here may be theirs where a real crystal's aren't.", "Coordinates of k are in the reciprocal axes of the conventional cell.", "The remaining notes are on the crystal's structure and ground state.", "r²SCAN can make the volume of a compound of divalent Eu 5% too small.", "r²SCAN puts europium's filled 4f states too high, so the real gap may be much wider than r²SCAN's.", "r²SCAN can choose the wrong magnetic order, or give one to a crystal that really has none."], "caution": "Some of these results are doubtful; see the notes after them.", "structure": {"cell": {"a": 9.683, "c": 3.821}, "sites": [["Eu", "1a", 0, 0, 0], ["Eu", "3j", 0.4097, 0.1094, 0], ["Eu", "3k", 0.1161, 0.7161, 0.5], ["H", "3j", 0.1203, 0.2768, 0], ["H", "3j", 0.4268, 0.3693, 0], ["H", "3k", 0.0492, 0.4376, 0.5], ["H", "3k", 0.2163, 0.1131, 0.5], ["Cl", "1c", "1/3", "2/3", 0], ["Cl", "1f", "2/3", "1/3", 0.5]], "relaxed_in": "r²SCAN", "starting_structure": "a guess, made by putting other elements into another crystal's structure, and relaxing or resizing it with learned potentials"}, "values": {"electron_mass_mₑ": 1.8, "electron_masses_by_direction_mₑ": {"in the ab plane": 5.4, "along c": 0.76}, "electron_density_of_states_mass_mₑ": 3.1, "effective_density_of_conduction_states_at_300_K_per_cm3": 1.4e+20, "conduction_bottom_at": "near k = (0.16, 0.16, 0)", "distance_to_the_next_conduction_band_of_its_spin_eV": 0.03, "distance_to_the_conduction_bottom_of_the_other_spin_eV": 0.65, "hole_mass_mₑ": "over 50", "hole_masses_by_direction_mₑ": {"in the ab plane": "over 50", "along c": "over 50"}, "hole_density_of_states_mass_mₑ": 49, "effective_density_of_valence_states_at_300_K_per_cm3": 8.7e+21, "valence_top_at": "near k = (0.5, 0, 0.2)", "distance_to_the_next_valence_band_of_its_spin_eV": 0.0, "distance_to_the_valence_top_of_the_other_spin_eV": "over 3"}, "ground_state": {"method": "r²SCAN", "program": "dft", "energy_above_hull_meV_per_atom": 0, "magnetic_order": "ferromagnetic"}, "notes_on_the_results": {"notes": ["The valence band comes within 0.02 eV of its top at a point near k = (0.16, 0.16, 0) too.", "Holes, whose edge lies at a point near k = (0.5, 0, 0.2): 470 mₑ in the ab plane and 92 along c, with a harmonic mean of 200. Their band comes within 0.02 eV of that edge at a point near k = (0.16, 0.16, 0), where the gap counts as direct. Their density-of-states mass, that of one band with both spins which would hold as many carriers as all their valleys do, is 49.4 mₑ. Two bands of one spin meet at the edge, to within 5 meV. The other spin's edge lies about 3.17 eV lower.", "The gap of these bands, 0.70 eV, is well under HSE06's, 2.33, so their edges may be other states than the real ones, or have other shapes."]}, "run_times": {"this_property": ["r²SCAN single point with band energies, 6 runs (21 atoms, 160 k-points, spin-polarised): from 13 s (bands at 2 k-points) to 2.3 min (bands at 209 k-points) on 16 vCPUs, summing to 8.4 min.", "BoltzTraP2, band interpolation and Boltzmann transport (21 atoms, 53 bands, 449 irreducible k-points): 18 s on 4 vCPUs (AMD EPYC).", "Together these used 2.3 vCPU-hours."]}}